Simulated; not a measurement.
{"formula": "RbKSi2O5", "space_group": "P2_1/c", "property": "Bader charges", "method": {"name": "r²SCAN, with Bader's analysis of the density", "program": "our DFT code", "known_error": "In our tests on over 100 crystals, our DFT code's and VASP's mean charges of an element differed by 0.01 e in the median, and by about 0.3 e at most, in perchlorates, where our DFT code's match a calculation with all the electrons."}, "notes": ["Sites are numbered by element in the order of the structure's list, and are given only where an element's atoms differ by 0.05 e or more.", "A Bader charge is not an oxidation state: in a salt it's usually smaller, and in an alloy it also counts how the atoms share the space.", "Our own script averages the atoms' charges, and gives any maximum of the density on a bond between two like atoms of a non-metal or metalloid to those atoms.", "The remaining notes are on the crystal's structure and ground state.", "The gap in r²SCAN is typically 20 to 30% too narrow, by our tests."], "structure": {"cell": {"a": 4.927, "b": 14.538, "c": 8.14, "beta": 91.37}, "sites": [["Rb", "4e", 0.2048, 0.2201, 0.2538], ["K", "4e", 0.2687, 0.597, 0.9832], ["Si", "4e", 0.1946, 0.0457, 0.8041], ["Si", "4e", 0.2979, 0.6207, 0.5114], ["O", "4e", 0.1239, 0.5653, 0.6496], ["O", "4e", 0.2283, 0.7258, 0.4948], ["O", "4e", 0.2435, 0.0749, 0.621], ["O", "4e", 0.2471, 0.5656, 0.3342], ["O", "4e", 0.379, 0.1041, 0.9396]], "relaxed_in": "r²SCAN", "starting_structure": "a guess, made by putting other elements into another crystal's structure, and relaxing or resizing it with learned potentials"}, "values": {"mean_charges_e": {"Rb": 0.89, "K": 0.86, "Si": 3.32, "O": -1.68}, "charges_of_unlike_sites_e": {"O1": -1.7, "O2": -1.64, "O3": -1.63, "O4": -1.7, "O5": -1.7}, "mean_basin_volumes_Å3": {"Rb": 28.1, "K": 19.5, "Si": 2.8, "O": 18.3}}, "ground_state": {"method": "r²SCAN", "program": "our DFT code", "energy_above_hull_meV_per_atom": 0, "magnetic_order": "none"}, "run_times": {"this_property": ["Our DFT code, r²SCAN single point with Bader charges (36 atoms, 72 k-points): 26 s on 16 vCPUs (Intel Xeon)."]}}